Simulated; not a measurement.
{"property": "how strain changes a point defect's energies", "host": "wurtzite AlN", "formula": "AlN", "defect": "Be on a site of Al paired with O on a site of N", "symbol": "Be_Al–O_N", "method": "Plane-wave PAW DFT, in a supercell of 160 sites with one k-point away from Γ, Gaussian smearing of 0.01 eV and no symmetry, at 0 K and without vibrations, dispersion or spin–orbit coupling. Each charge starts from its own lowest site, structure and spin, which a search of many sites, rebonded shapes and random moves had found in r²SCAN and HSE06, without strain and with an older build. HSE06 relaxed the atoms to 0.005 eV/Å without strain, and to 0.01 at each strain of the series. DD-r²SCAN and r²SCAN each moved the atoms again, without strain. Each method has its own lattice and elastic constants, and its cutoff's middle is 510 eV in HSE06, 570 eV in DD-r²SCAN and 570 eV in r²SCAN. DD-r²SCAN is a dielectric-dependent global hybrid on r²SCAN, whose 23.6% of exact exchange is the inverse of r²SCAN's optical permittivity. G₀W₀ gives only the slope of the host's gap, on r²SCAN's orbitals and lattice and among 6×6×2 k-points, and warned that its gap or screening isn't converged. Each relaxed cell was searched for lower electronic states. A strained one starts from the unstrained structure and magnetic order, so another form may come lower under strain. Dipoles come from the stress less the perfect supercell's, averaged over the defect's own symmetry.", "known_error": "Against measurements, and as a share of their mean size, HSE06 missed the volumes of 12 dopants in Si, Ge, GaAs and diamond by 20% on average, the pressure shifts of 16 levels in Si, Ge, GaAs and InP by 19%, and the traceless dipoles of 6 defects in Si and diamond by 26%, with every clear sign right. Most of those levels' shifts are largely the band's own. No other host was checked, and so no oxide or nitride.", "definitions": "Strain and stress are positive in tension. The conventional cell's a lies along x and its b in the plane of x and y, and tensors are listed as xx, yy, zz, yz, xz and xy. The elastic dipole is minus the formation energy's slope in the strain, with the atoms' chemical potentials fixed. The relaxation volume is that energy's slope in the pressure, where 1 Å³ is 6.24 meV/GPa. It's the crystal's change of volume at a fixed number of sites. An atom's listed neighbours are only its nearest, and may leave out bonds that are over about a tenth longer. Under biaxial strain the crystal is a film on the named plane with a free face, and under uniaxial stress a bar along the named direction with free sides, both by linear elasticity. Slopes are for the printed orientation under each equivalent plane or direction. The series takes at each sign the one that lowers the energy most, as if the defect could turn. The values hold only for the printed form and its copies under the host's symmetry. Any form on an unlike site or along an unlike bond (basal instead of along c, or the reverse) wasn't strained, though it can lie close in energy and have slopes of the other sign.", "notes": [], "host_crystal": {"space_group": "P6_3mc", "a_b_c_Å": {"HSE06": [3.105, 3.105, 4.968], "DD-r²SCAN": [3.094, 3.094, 4.951], "r²SCAN": [3.107, 3.107, 4.979]}, "volume_per_atom_Å3": {"HSE06": 10.37, "DD-r²SCAN": 10.26, "r²SCAN": 10.41}, "bulk_modulus_GPa": {"HSE06": 212, "DD-r²SCAN": 220, "r²SCAN": 210}, "elastic_constants_in_HSE06_GPa": {"C11": 406, "C12": 140, "C13": 110, "C33": 381, "C44": 123, "C66": 133}, "band_gap_eV": {"HSE06": 5.62, "DD-r²SCAN": 6.79, "r²SCAN": 4.91}, "gap_under_pressure_meV_per_GPa": {"HSE06": 43.7, "DD-r²SCAN": 43.8, "r²SCAN": 42.1, "G₀W₀": 47.5}}, "states": [{"charge": 0, "net_spin_μB": 0, "structure_in_HSE06": {"point_group_within_0.1_Å": "m", "in_words": "One O has 3 Al at 1.84 to 1.86 Å, and lies 0.21 Å from a site of N, which in the perfect crystal has 4 neighbours at a mean 1.89 Å. One Be has 3 N at 1.71 to 1.72 Å, and lies 0.38 Å from a site of Al, which in the perfect crystal has 4 neighbours at a mean 1.89 Å.", "nearest_atoms_Å": ["O -1.01 -0.58 -0.40", "Be 1.01 0.58 0.40", "N 2.21 -0.43 -0.28", "N 0.73 0.42 2.09", "N 0.74 2.13 -0.28", "Al -0.86 -2.30 0.25", "Al -2.42 0.41 0.25", "Al -0.86 -0.49 -2.25"]}, "Bader_charges_and_volumes_in_HSE06": "O -1.76 e and 15.0 Å³; Be +1.72 e and 1.8 Å³; the perfect host's Al +2.48 e and 3.7 Å³; the perfect host's N -2.48 e and 17.0 Å³", "elastic_dipole_eV": {"HSE06": [-3.1, -6.0, -6.7, 1.1, 2.0, 2.5], "DD-r²SCAN": [-3.2, -6.2, -6.8, 1.2, 2.0, 2.5], "r²SCAN": [-3.1, -5.9, -6.6, 1.1, 1.9, 2.4]}, "relaxation_volume_Å3": {"HSE06": -4.1, "DD-r²SCAN": -4.0, "r²SCAN": -4.1}, "slopes_of_the_formation_energy": {"meV_per_%_of_biaxial_strain": {"(0 0 1)": {"HSE06": 53, "DD-r²SCAN": 55, "r²SCAN": 54}}, "meV_per_%_of_strain_under_uniaxial_stress": {"[1 0 0], [1 1 0]": {"HSE06": 0, "DD-r²SCAN": 1, "r²SCAN": 1}, "[0 1 0]": {"HSE06": 56, "DD-r²SCAN": 57, "r²SCAN": 55}}}}], "agreement_of_the_methods": "Each of the defect's volumes and slopes has 3 methods. Of the 3 that aren't close to zero, they agree on every sign, and their range is a median 3% of the largest size. With r²SCAN in a supercell of 320 sites with its own shape and k-point, the relaxation volume of the charge 0 is -4.1 Å³ against -4.1, which differs by 0% of the host's volume per atom. Its dipole's components change by up to 0.0 eV and its principal values by 0.0, of at most 7.5.", "series_in_HSE06": {"hydrostatic_pressure": {"volume_change_%": [-1.5, 0.0, 1.5], "pressure_GPa": [3.27, 0.0, -3.08], "band_gap_eV": [5.761, 5.623, 5.485], "charge_0": {"change_in_formation_energy_meV": [-85, 0, 77], "mean_distance_from_O_to_its_3_nearest_Al_Å": [1.842, 1.848, 1.853], "mean_distance_from_Be_to_its_3_nearest_N_Å": [1.707, 1.715, 1.723]}}, "biaxial_strain_on_(0 0 1)": {"strain_%": [-2.0, -1.0, 0.0, 1.0, 2.0], "stress_GPa": [-10.51, -5.05, 0.0, 4.65, 8.92], "volume_change_per_unit_strain": 1.42, "band_gap_eV": [6.014, 5.84, 5.623, 5.405, 5.189], "charge_0": {"change_in_formation_energy_meV": [-143, -62, 0, 45, 75], "mean_distance_from_O_to_its_3_nearest_Al_Å": [1.845, 1.846, 1.848, 1.85, 1.853], "mean_distance_from_Be_to_its_3_nearest_N_Å": [1.708, 1.711, 1.715, 1.72, 1.725]}}, "uniaxial_stress_along_[1 0 0]_unless_another_is_named": {"strain_%": [-1.0, 0.0, 1.0], "stress_GPa": [-3.53, 0.0, 3.35], "volume_change_per_unit_strain": 0.51, "band_gap_eV": [5.698, 5.623, 5.544], "charge_0": {"direction": ["[0 1 0]", null, "[1 0 0]"], "change_in_formation_energy_meV": [-57, 0, -2], "mean_distance_from_O_to_its_3_nearest_Al_Å": [1.843, 1.848, 1.846], "mean_distance_from_Be_to_its_3_nearest_N_Å": [1.709, 1.715, 1.715]}}}, "run_times": ["HSE06 relaxation and search for lower states of the perfect supercell, in the DFT code (160 atoms): 27 s on one H200.", "HSE06 relaxation and search for lower states, in the DFT code (160 atoms): 35 s on one H100.", "HSE06 relaxations and searches for lower states under strain of the perfect supercell, in the DFT code, 3 runs (160 atoms): 37 to 61 s each on one H200.", "HSE06 relaxations and searches for lower states under strain of the perfect supercell, in the DFT code (160 atoms): 39 s on one H100.", "HSE06 relaxations and searches for lower states under strain, in the DFT code (160 atoms): 156 s on one H100.", "DD-r²SCAN relaxation and search for lower states of the perfect supercell, in the DFT code (160 atoms): 27 s on one H200.", "DD-r²SCAN relaxation and search for lower states, in the DFT code (160 atoms): 49 s on one H100.", "r²SCAN relaxation and search for lower states of the perfect supercell, in the DFT code (160 atoms): 79 s on 8 vCPUs (AMD EPYC).", "r²SCAN relaxation and search for lower states, in the DFT code (160 atoms): 85 s on 8 vCPUs (AMD EPYC 9755).", "r²SCAN relaxation and search for lower states of the perfect supercell, in the DFT code (320 atoms): 138 s on 16 vCPUs (AMD EPYC).", "r²SCAN relaxation and search for lower states, in the DFT code (320 atoms): 286 s on 16 vCPUs (AMD EPYC 9755)."]}